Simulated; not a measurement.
{"formula": "AgGa", "space_group": "R-3m", "property": "orbital make-up of the electronic states", "method": {"name": "r²SCAN, with Löwdin's projections of the states", "program": "our DFT code", "known_error": "In our tests on 61 crystals, our DFT code and VASP agreed within 0.05 eV on a centre and 1 point on a share nine times in ten, but another choice of orbitals often changes a share by 10 to 60% of itself, and typically moves a centre by 0.1 eV, or by 0.3 for an early metal's d and 0.7 for a metal's p."}, "notes": ["Our DFT code projects the states on free atoms' orbitals, made orthogonal by Löwdin's method, and our own script averages over energy, so counts and shares are approximate.", "A shell's centre is the mean energy of the middle 80% of its filled states, over all its element's atoms, and its marks are the means around their 10% and 90% points. Its count includes its share of the bonds, so a formally empty shell has one too.", "Energies are from the Fermi level, and states are counted down to −12 eV, or −17 for Ga 4s and Ga 4p. A shell may have gaps between its marks, so its centre is a mean and needn't be a level. Weight in a distant band can pull a mark far out, and the centre too.", "Densities of states are of both spins, and are converged to about 5%, except beside narrow peaks and in dips. Those at the Fermi level are averaged over about 0.1 eV, so beside a steep edge they take in its tail.", "The rest of the states lies in shells that aren't named, such as most elements' outer s, or in no orbital, as between the atoms. Most metals' empty p shells aren't projected on, so their neighbours' counts and shares take in part of that weight."], "caution": "The crystal's structure or ground state is in some doubt; see the notes after the results.", "values": {"filled_shells": {"Ag 4d": {"electrons_per_atom": 9.8, "centre_eV": -5.04, "lower_mark_eV": -6.3, "upper_mark_eV": -3.8}, "Ga 4s": {"electrons_per_atom": 1.2, "centre_eV": -5.68, "lower_mark_eV": -10.2, "upper_mark_eV": -1.2}, "Ga 4p": {"electrons_per_atom": 2.0, "centre_eV": -4.3, "lower_mark_eV": -9.1, "upper_mark_eV": -0.7}}, "states_at_the_fermi_level_per_eV_per_atom": 0.26, "mean_states_per_eV_per_atom_in_ranges_from_the_fermi_level": {"−1.5 to 0 eV": 0.31, "−0.3 to 0 eV": 0.26, "0 to 0.3 eV": 0.28, "0 to 1.5 eV": 0.28}, "shares_at_the_fermi_level_percent": {"Ga 4p": 54, "Ga 4s": 15, "Ag 4d": 8, "the rest": 23}, "states_at_the_fermi_level_per_eV_per_atom_of_its_element": {"Ag 4d": 0.04, "Ga 4s": 0.079, "Ga 4p": 0.28}}, "structure": {"cell": {"a": 2.979, "c": 26.693}, "sites": [["Ag", "6c", 0, 0, 0.1231], ["Ga", "6c", 0, 0, 0.3745]], "relaxed_in": "r²SCAN", "starting_structure": "a guess, made by putting other elements into another crystal's structure, and relaxing or resizing it with learned potentials"}, "ground_state": {"method": "r²SCAN", "program": "our DFT code", "energy_above_hull_meV_per_atom": 43, "magnetic_order": "none"}, "notes_on_the_results": {"notes": ["Within 1.5 eV of the Fermi level the density of states, per eV and atom and averaged over about 0.1 eV, is highest (0.36) at −1.40 eV. Within 1.5 eV of the Fermi level it is lowest (0.23) at +0.95 eV.", "The remaining notes are on the crystal's structure and ground state.", "Another structure of this formula, one built by analogy with a form of AuGa, in space group Pnma, lies 16 meV per atom below the crystal."]}, "run_times": {"this_property": ["Our DFT code, r²SCAN single point with density of states (4 atoms, 14×14×14 k-mesh, 25×25×25 k-mesh for the density of states): 27 s on 16 vCPUs (Intel Xeon)."]}}